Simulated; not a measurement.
{"formula": "Y4GaSn3", "space_group": "Pmm2", "property": "Bader charges", "method": {"name": "r²SCAN, with Bader's analysis of the density", "program": "our DFT code", "known_error": "In our tests on over 100 crystals, our DFT code's and VASP's mean charges of an element differed by 0.01 e in the median, and by about 0.3 e at most, in perchlorates, where our DFT code's match a calculation with all the electrons."}, "notes": ["Sites are numbered by element in the order of the structure's list, and are given only where an element's atoms differ by 0.05 e or more.", "A Bader charge is not an oxidation state: in a salt it's usually smaller, and in an alloy it also counts how the atoms share the space.", "Our own script averages the atoms' charges, and gives any maximum of the density on a bond between two like atoms of a non-metal or metalloid to those atoms.", "Electrons between the atoms, as in an electride, count as an atom's unless the density has a maximum there.", "The values leave out spin–orbit coupling."], "structure": {"cell": {"a": 4.207, "b": 4.5, "c": 11.267}, "sites": [["Y", "1a", 0, 0, 0], ["Y", "1b", 0, 0.5, 0.5124], ["Y", "1c", 0.5, 0, 0.2821], ["Y", "1d", 0.5, 0.5, 0.7778], ["Ga", "1a", 0, 0, 0.7314], ["Sn", "1b", 0, 0.5, 0.2375], ["Sn", "1c", 0.5, 0, 0.5649], ["Sn", "1d", 0.5, 0.5, 0.0519]], "relaxed_in": "r²SCAN", "starting_structure": "a guess, made by putting other elements into a structure that a learned potential had relaxed, and scaling its cell"}, "values": {"mean_charges_e": {"Y": 1.54, "Ga": -1.43, "Sn": -1.58}, "charges_of_unlike_sites_e": {"Sn1": -1.52, "Sn2": -1.65, "Sn3": -1.55}, "mean_basin_volumes_Å3": {"Y": 18.2, "Ga": 30.9, "Sn": 36.5}}, "ground_state": {"method": "r²SCAN", "program": "our DFT code", "energy_above_hull_meV_per_atom": 24, "magnetic_order": "none"}, "run_times": {"this_property": ["Our DFT code, r²SCAN single point with Bader charges (8 atoms, 432 k-points): 37 s on 4 vCPUs (AMD EPYC)."]}}